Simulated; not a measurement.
{"property": "nucleation of a metal on a surface: a small cluster, flat against heaped", "metal": "Pt", "atoms": 6, "substrate": "bare AlN(10-10)", "series": ["Pt clusters on bare AlN(10-10), by the number of atoms", "Clusters of 6 atoms on bare AlN(10-10), by the metal", "Clusters of 6 Pt atoms, by the substrate"], "slab": "The slab was cut from the bulk crystal, with 4 bilayers and a bare, relaxed back. The lowest 2 are held. Its cell has 96 atoms.", "method": "Plane-wave PAW DFT, with a dipole correction, a 2×2 k-mesh and 0.03 eV of Gaussian smearing, from which the energies are extrapolated to none. r²SCAN+rVV10 (cutoff 570 eV) chose the structures. PBEsol (510 eV) and rev-vdW-DF2 (510 eV) relaxed those again wherever they give a value, with no wider search. All are on r²SCAN+rVV10's lattice. HSE06+D3(BJ) (510 eV) gives single points on r²SCAN+rVV10's structures. In the DFT code each final energy had a search for lower electronic states with collinear spins, which doesn't try every magnetic order. There is no spin–orbit, zero-point or thermal term, and no vibrations were calculated. The free atom is in each method's lowest state, which needn't be the real atom's.", "search": "The learned potentials PET-MAD-S v1.6.0 and PET-OMat-S v1.0.0 (with D3) and a third one relaxed 510 random, grown and altered starts, and any that split or came within 4.3 Å of its periodic image was dropped. r²SCAN+rVV10 at 450 eV on a 1×1 k-mesh shifted off Γ began to relax 21 of their low structures, and went on with 4, of which 2 had the full settings. A potential also chose some of the relaxations' steps, but every structure here ends on DFT's own forces (at most 0.06 eV/Å, or 0.08 in the other relaxed methods).", "definitions": "A cluster is heaped if an atom sits on top of others, or stands over 1.2 Å above one and clearly further from the slab, so an upright one counts. Any other is called flat, and can be tilted, puckered or even three-dimensional. Either may be a saddle. One under which a bond of the slab has parted counts apart, as reacted. Reactions, alloying and defects weren't searched for. But for their difference, the energies are of the lower of flat and heaped, and a positive binding is a gain.", "known_errors": "This method missed our own marks against measurements. In r²SCAN+rVV10, dimers' binding on metals had a median error of 47% (0.09 eV; always guessing the measured median gives 34%), too strong in 6 of 14, with the right sign in 10 of 11 changes over 0.1 eV. Lone atoms' binding, nearly all on metals, had a median error of 26% (0.53 eV; always guessing the measured median gives 15%), too strong in 21 of 26, with the right sign in 48 of 62 changes over 0.1 eV. Whether the flat cluster of six is the lower gave the observed wetting in 50 of 59 pairs, and wrongly said 'wets' in 9 and 'does not wet' in 0, while guessing that metals alone are wetted gets 50. No nitride, silica or passivated face was among these. A search of twice the effort from another seed, on 25 random pairs of this sort, ended over 0.1 eV lower for 8 of 129 structures and as much higher for 1 (by at most 1.2 eV, or 11% of that one's binding against free atoms). It found 6 forms that the first hadn't, and missed 3. With a denser mesh (and a metal one layer thicker) or a wider sheet, the binding per atom of 12 clusters of four against free atoms moved by at most 0.09 eV (2%). Heaped less flat moved by at most 0.11 eV (10% of its mean size), but for one case whose new search missed the lowest heap, by 2.0 eV.", "doubts": ["Some of these results are doubtful; see the notes after them."], "energies_eV": {"heaped less flat, for the whole cluster (positive if flat is lower)": {"r²SCAN+rVV10": 0.13, "PBEsol": 0.27, "rev-vdW-DF2": 0.18, "HSE06+D3(BJ)": 0.14}, "binding per atom, against lone adatoms": {"r²SCAN+rVV10": 0.89, "PBEsol": 0.98, "rev-vdW-DF2": 0.83, "HSE06+D3(BJ)": 0.75}, "binding of the last atom, against a lone adatom": {"r²SCAN+rVV10": 1.21, "PBEsol": 1.61, "rev-vdW-DF2": 1.3}, "energy per atom over the bulk metal": {"r²SCAN+rVV10": 0.99, "PBEsol": 0.96, "rev-vdW-DF2": 0.86}, "binding per atom, against free atoms": {"r²SCAN+rVV10": 5.12, "PBEsol": 5.45, "rev-vdW-DF2": 5.04, "HSE06+D3(BJ)": 4.81}, "binding against two clusters, of 4 and 2 atoms": {"r²SCAN+rVV10": 1.98, "PBEsol": 2.23, "rev-vdW-DF2": 1.99, "HSE06+D3(BJ)": 1.87}, "binding against two clusters, of 3 and 3 atoms": {"r²SCAN+rVV10": 2.04, "PBEsol": 2.48, "rev-vdW-DF2": 2.15}}, "agreement_on_the_sign": {"heaped less flat, for the whole cluster (positive if flat is lower)": "all 4 methods agree", "binding per atom, against lone adatoms": "all 4 methods agree"}, "structures_in_r²SCAN+rVV10": {"surface_cell_ang": [[10.56, 0.0], [-4.69, 8.77]], "flat": {"shape": "planar", "raised_atoms": 0, "distances_between_neighbours_ang": [2.51, 2.51, 2.61, 2.61, 2.68, 2.68, 2.7, 2.76, 2.76], "each_atom's_nearest_in_the_slab_ang": ["N 2.10", "Al 2.61, Al 2.73", "Al 2.61, Al 2.73", "N 2.10", "N 2.10", "N 1.97"], "heights_over_the_clean_slab's_highest_atom_but_H_ang": [1.64, 2.21, 2.21, 1.65, 1.65, 1.62], "largest_move_of_a_slab_atom_but_H_ang": 0.38, "bader_charge_e": -1.92, "atoms'_Hirshfeld_moments_muB": [0.0, 0.0, 0.0, 0.0, 0.0, 0.0], "moment_of_the_cell_muB": 0.0, "highest_filled_and_lowest_empty_level_on_the_mesh_from_the_vacuum_eV": [-5.42, -4.64], "binding_within_the_cluster_lifted_off_and_frozen_eV": 18.38, "binding_of_that_frozen_cluster_to_the_slab_eV": 12.36, "distance_to_its_periodic_image_ang": 5.4, "atoms_from_its_middle_ang": ["Pt 0.71 -1.32 -0.19", "Pt 0.84 1.29 0.38", "Pt -1.54 0.02 0.38", "Pt -1.50 -2.53 -0.18", "Pt 2.94 -0.16 -0.18", "Pt -1.45 2.71 -0.21"], "nearest_slab_atoms_ang": ["N -1.07 2.00 -2.00", "N 4.06 -1.01 -1.74", "N -1.41 -3.94 -1.74", "N 1.36 -2.54 -1.77", "Al -0.18 0.33 -1.82", "Al 2.45 1.71 -1.78", "Al -2.78 -1.09 -1.78", "Al -2.44 4.57 -1.75", "Al 2.37 -1.18 -2.64", "Al -0.34 -2.63 -2.65", "Al 0.12 3.24 -2.69", "Al -2.76 1.70 -2.69", "N 1.46 0.47 -2.79", "N -1.20 -0.95 -2.79", "N -3.75 0.45 -1.82", "N 1.71 3.37 -1.82", "Al 5.16 0.27 -2.57", "Al -3.10 -4.14 -2.57", "N -0.83 4.89 -2.68", "N -3.60 3.41 -2.68"]}, "heaped": {"shape": "three-dimensional", "raised_atoms": 1, "distances_between_neighbours_ang": [2.5, 2.52, 2.57, 2.58, 2.58, 2.61, 2.61, 2.62, 2.85, 3.09], "each_atom's_nearest_in_the_slab_ang": ["Al 3.92", "N 2.14, Al 2.37", "N 2.12", "N 2.09", "Al 2.44", "N 2.10, Al 2.39"], "heights_over_the_clean_slab's_highest_atom_but_H_ang": [3.58, 1.97, 1.73, 1.72, 2.19, 1.98], "largest_move_of_a_slab_atom_but_H_ang": 0.32, "bader_charge_e": -1.42, "atoms'_Hirshfeld_moments_muB": [0.0, 0.0, 0.0, 0.0, 0.0, 0.0], "moment_of_the_cell_muB": 0.0, "highest_filled_and_lowest_empty_level_on_the_mesh_from_the_vacuum_eV": [-5.2, -4.08], "binding_within_the_cluster_lifted_off_and_frozen_eV": 18.33, "binding_of_that_frozen_cluster_to_the_slab_eV": 12.28, "distance_to_its_periodic_image_ang": 5.8, "atoms_from_its_middle_ang": ["Pt 0.59 0.20 1.38", "Pt -1.29 0.94 -0.22", "Pt 0.04 -1.57 -0.47", "Pt 2.30 -0.47 -0.47", "Pt -2.48 -1.34 -0.01", "Pt 0.84 2.25 -0.21"], "nearest_slab_atoms_ang": ["N 3.16 -1.39 -2.15", "N 0.82 2.99 -2.18", "N 0.39 -2.83 -2.14", "N -1.93 1.50 -2.19", "Al -1.04 -0.18 -2.30", "Al 1.67 1.28 -2.22", "Al -3.72 -1.46 -2.10", "Al 1.48 -1.56 -3.02", "N -2.14 -1.40 -3.15", "Al -1.30 -3.06 -2.98", "N 0.60 0.08 -3.17", "Al 4.29 -0.11 -2.98", "Al -0.83 2.77 -2.97"]}}, "states_in_HSE06+D3(BJ)": {"flat": {"moment_of_the_cell_muB": 0.0, "highest_filled_and_lowest_empty_level_on_the_mesh_from_the_vacuum_eV": [-5.75, -4.19]}, "heaped": {"moment_of_the_cell_muB": 0.0, "highest_filled_and_lowest_empty_level_on_the_mesh_from_the_vacuum_eV": [-5.58, -3.6]}, "clean slab": {"band_edges_from_the_vacuum_on_a_2x2_mesh_through_Gamma_eV": [-6.3, -2.43]}, "D3's_part_of_heaped_less_flat_which_can_jump_with_coordination_eV": 0.28}, "lone_adatom": {"binding_against_the_free_atom_eV": {"r²SCAN+rVV10": 4.23, "PBEsol": 4.47, "rev-vdW-DF2": 4.21, "HSE06+D3(BJ)": 4.06}, "in_r²SCAN+rVV10": {"each_atom's_nearest_in_the_slab_ang": ["N 1.98"], "heights_over_the_clean_slab's_highest_atom_but_H_ang": [1.61], "largest_move_of_a_slab_atom_but_H_ang": 0.26, "bader_charge_e": -0.45, "atoms'_Hirshfeld_moments_muB": [0.0], "moment_of_the_cell_muB": 0.0, "highest_filled_and_lowest_empty_level_on_the_mesh_from_the_vacuum_eV": [-5.36, -3.43]}}, "free_atom's_unpaired_electrons": {"r²SCAN+rVV10": 2.0, "PBEsol": 2.0, "rev-vdW-DF2": 2.0, "HSE06+D3(BJ)": 2.0}, "bulk_metal_cohesive_energy_eV": {"r²SCAN+rVV10": 6.11, "PBEsol": 6.41, "rev-vdW-DF2": 5.9}, "clean_slab_in_r²SCAN+rVV10": {"band_edges_from_the_vacuum_on_a_2x2_mesh_through_Gamma_eV": [-5.83, -2.68]}, "other_runs": "Those of the lone adatom, the clean slab and the other references are in this pair's record of two atoms, and each smaller cluster's in its own.", "notes_on_the_results": {"doubts": ["With 4, 5 and 6 Pt a learned potential gave a lower structure that came too near its periodic image, such as an endless chain, so a larger cell may hold a lower and longer shape.", "The program questioned the state or energy of the free atom in PBEsol (fractionally_occupied_shell) and the free atom in rev-vdW-DF2 (fractionally_occupied_shell)."]}, "run_times": ["relaxations with a learned potential, and not DFT, 5 runs (102 atoms): 1 to 34 s each on one shared H100.", "search for a cluster's structures on the learned potential PET-MAD-S v1.6.0 (102 atoms): 571 s on 8 vCPUs (Intel Xeon).", "search for a cluster's structures on the learned potential PET-OMat-S v1.0.0 (102 atoms): 423 s on 8 vCPUs (Intel Xeon).", "r²SCAN+rVV10 points of a first look at a cluster, in the DFT code, 10 runs (102 atoms): 60 to 286 s each on 8 vCPUs (AMD EPYC, Intel Xeon).", "r²SCAN+rVV10 points of a first look at a cluster (first steps chosen on PET-OMat-S v1.0.0, corrected to them), in the DFT code, 6 runs (102 atoms): 86 to 295 s each on 8 vCPUs (AMD EPYC, Intel Xeon).", "r²SCAN+rVV10 points of a first look at a cluster (first steps chosen on PET-MAD-S v1.6.0, corrected to them), in the DFT code, 5 runs (102 atoms): 91 to 187 s each on 8 vCPUs (AMD EPYC, Intel Xeon).", "r²SCAN+rVV10 points that relax a cluster (first steps chosen on PET-OMat-S v1.0.0, corrected to them), in the DFT code, 2 runs (102 atoms): 31 to 121 s each on 8 vCPUs (AMD EPYC).", "r²SCAN+rVV10 points that relax a cluster, in the DFT code (102 atoms): 17 s on 8 vCPUs (AMD EPYC).", "r²SCAN+rVV10 points that relax a cluster (first steps chosen on PET-MAD-S v1.6.0, corrected to them), in the DFT code (102 atoms): 109 s on 8 vCPUs (AMD EPYC).", "r²SCAN+rVV10 points that relax a cluster, with the search for lower states (first steps chosen on PET-OMat-S v1.0.0, corrected to them), in the DFT code (102 atoms): 862 s on 16 vCPUs (Intel Xeon).", "r²SCAN+rVV10 points that relax a cluster, with the search for lower states, in the DFT code (102 atoms): 420 s on 16 vCPUs (AMD EPYC 9755).", "PBEsol points that relax a cluster, with the search for lower states (first steps chosen on PET-OMat-S v1.0.0, corrected to them), in the DFT code (102 atoms): 312 s on 16 vCPUs (Intel Xeon).", "rev-vdW-DF2 points that relax a cluster, with the search for lower states (first steps chosen on PET-OMat-S v1.0.0, corrected to them), in the DFT code (102 atoms): 108 s on 16 vCPUs (AMD EPYC).", "HSE06+D3(BJ) single point of a cluster on its slab, with the search for lower states, in the DFT code, 2 runs (102 atoms): 1,208 to 1,579 s each on 32 vCPUs (AMD EPYC, Intel Xeon).", "r²SCAN+rVV10 single points of a cluster lifted off its slab, with the search for lower states, in the DFT code, 2 runs (6 atoms): 405 to 1,200 s each on 8 vCPUs (AMD EPYC 9755).", "PBEsol points that relax a cluster, with the search for lower states, in the DFT code (102 atoms): 127 s on 16 vCPUs (AMD EPYC).", "rev-vdW-DF2 points that relax a cluster, with the search for lower states, in the DFT code (102 atoms): 136 s on 16 vCPUs (AMD EPYC)."]}